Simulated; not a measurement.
{"formula": "TlGdSiSe4", "space_group": "P2_1", "property": "band gap", "method": {"name": "HSE06, without phonons or spin–orbit coupling, but for the values that name the coupling", "program": "dft", "known_error": "In our tests on 56 compounds of Tl, Pb or Bi, HSE06 without spin–orbit coupling missed the measured gap by 0.5 eV on average, and was usually too wide."}, "notes": ["HSE06's band edges were sought on its k-mesh, at points where the ground state's bands lie at or near their edges, and where its own levels pointed to a narrower gap. So a place that symmetry doesn't fix is usually taken from those bands, and is only rough.", "That is with the moments along c, and is only an estimate, since a magnet's band edges may be other states in the two methods.", "Coordinates of k are in the reciprocal axes of the conventional cell.", "The remaining notes are on the crystal's structure and ground state.", "r²SCAN+rVV10 can choose the wrong magnetic order, or give one to a crystal that really has none."], "caution": "The crystal's structure or ground state is in some doubt; see the notes after the results.", "values": {"band_gap_eV": 2.77, "gap_type": "indirect", "valence_top_at": "zone-boundary point k = (0, 0, 0.5)", "conduction_bottom_at": "near k = (0.08, 0, −0.06)", "least_direct_gap_eV": 2.83, "least_direct_gap_at": "zone-boundary point k = (0, 0, 0.5)", "band_gap_with_spin_orbit_eV": 2.57}, "structure": {"cell": {"a": 6.65, "b": 6.907, "c": 8.778, "beta": 108.32}, "sites": [["Tl", "2a", 0.2524, 0, 0.065], ["Gd", "2a", 0.2334, 0.9959, 0.5537], ["Si", "2a", 0.2153, 0.4606, 0.3182], ["Se", "2a", 0.0125, 0.732, 0.2863], ["Se", "2a", 0.0325, 0.7215, 0.7305], ["Se", "2a", 0.4107, 0.4581, 0.1509], ["Se", "2a", 0.4215, 0.4078, 0.5758]], "relaxed_in": "r²SCAN+rVV10", "starting_structure": "a guess, made by putting other elements into another crystal's structure, and relaxing or resizing it with learned potentials"}, "ground_state": {"method": "r²SCAN+rVV10", "program": "dft", "energy_above_hull_meV_per_atom": 0, "band_gap_eV": 2.28, "band_gap_with_spin_orbit_eV": 2.08, "magnetic_order": "antiferromagnetic", "kind_of_order_is_decided_in_this_method": false}, "notes_on_the_results": {"notes": ["The gap with spin–orbit coupling is HSE06's, less the 0.20 eV that the coupling takes from the gap in r²SCAN+rVV10 on this structure.", "The remaining notes are on the crystal's structure and ground state.", "The magnetic order is undecided, since the lowest states are too close to rank with confidence.", "The gap depends on the order: in r²SCAN+rVV10 and on the same k-points, another state, with a net moment of 7.0 μB per formula unit, has a gap that is 0.06 eV narrower."]}, "run_times": {"this_property": ["HSE06 single point with band energies (14 atoms, 24 k-points, bands at 9 k-points, spin-polarised): 2.1 min on 16 vCPUs (Intel Xeon).", "PBEsol+U single point (14 atoms, 12 k-points, spin-polarised): 17 s on 4 vCPUs (Intel Xeon).", "HSE06 single point (14 atoms, 24 k-points, spin-polarised): 82 s on 16 vCPUs (Intel Xeon).", "Together these used 57 vCPU-minutes."]}}